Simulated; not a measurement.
{"property": "ideal tensile strength", "host": "GaP", "host_structure": "wurtzite", "load": "tension along [0 0 0 1]", "series": ["Ideal strengths of wurtzite GaP", "The ideal strength of wurtzite crystals in tension along [0 0 0 1]"], "definition": "The crystal is stretched along [0 0 0 1], which is z, with its atoms and the other five stresses relaxed. The x axis is along [2 -1 -1 0]. The ideal strength is the first peak of the true stress against the engineering strain, along a path that keeps the cell's periodicity and the symmetry that the load leaves. It is an upper bound for a crystal with no defects, and real ones usually fail far below it.", "method": "r²SCAN, PBEsol and RPBE each relaxed the crystal and followed its own path, in VASP 6.6.1 (a patched build), in a cell of 4 atoms with 1,536 k-points and Gaussian smearing of 0.1 eV. All values are from plane waves to 600 eV and the PAW datasets Ga_h and P_h. Stresses were corrected for the basis's Pulay stress. An optimiser of ours relaxed whatever the load's symmetry leaves free, until what was left should change the stress by about 1% or 0.02 GPa, though a point, even the peak, can be some 6% high where the crystal is about to give way. The highest point was then nudged, within that symmetry, and relaxed again more tightly. A fall of under 2% or 0.03 GPa isn't counted as a peak. The peak is the highest calculated point, so its strain can be off by half a step, and its stress can be about 2% low. HSE06 is a single point at r²SCAN's peak, on 81 k-points. Its stress is the slope of its energy along that path, with r²SCAN's change to the finer mesh added, so it only estimates its own peak. The runs had no spin, and at the highest stress a start from parallel moments found no lower state. r²SCAN's path was tested near its highest stress, and further back if it was unstable there. The test took the phonons by finite displacements (Phonopy), at the 8 wavevectors of a supercell of 32 atoms with 32 k-points, and long waves in every direction from the elastic constants under that stress. It misses instabilities at other wavevectors, and any that has healed by that strain. Wavevectors are in the conventional cell's reciprocal vectors. Gaps are those on the k-mesh. There is no spin–orbit coupling, zero-point motion or temperature.", "known_errors": "On the cases calculated so far, the main method missed its check against published measurements, most of them taken from abstracts or at second hand: the limit in tension should be at least the strength of the best whiskers, nanowires and sheets, and was 2.4 times that at the median of 31 axes. But it was over 10% below in 5, mostly fcc metals along [1 1 0], whose measurements are themselves doubtful. Over all, the order was right in 84% of the pairs whose measurements differ by over 30%. In a sample of cases, a finer k-mesh with less smearing moved most peaks by under 1%, but several metals' by up to 7%. Where a curve pauses, the mesh can also decide whether that pause counts as the first peak, and so change the value severalfold. Single points in a second code, our DFT code, on the same structures gave most peak stresses within 2%, and all over 1 GPa within 6%. Where PBEsol's peak was estimated in the same way as HSE06's, as a test, it missed that functional's own by 1% at the median, but by over 10% in a few cases.", "peak_stress_GPa": {"r2SCAN": 16.4, "PBEsol": 16.2, "RPBE": 12.5, "HSE06": 16.5}, "agreement": "The methods span 4 GPa, or 26% of their mean size.", "strain_at_the_peak_percent": {"r2SCAN": 15.0, "PBEsol": 15.0, "RPBE": 13.8}, "how_the_path_ends": {"r2SCAN, PBEsol and RPBE": "The stress passes through a smooth peak."}, "earlier_instability": "In r²SCAN no tested phonon or long wave is clearly unstable at a strain of 12.5%, where the stress is 97% of its highest.", "peak_stress_over_modulus_under_this_load_r2SCAN": 0.088, "unstrained_crystal": {"space_group": "P6_3mc (186)", "conventional_cell_to_which_the_indices_refer": {"r2SCAN": {"a_ang": 3.843, "c_ang": 6.337, "gamma": 120.0}, "PBEsol": {"a_ang": 3.835, "c_ang": 6.322, "gamma": 120.0}, "RPBE": {"a_ang": 3.917, "c_ang": 6.45, "gamma": 120.0}}, "modulus_under_this_load_from_the_elastic_constants_r2SCAN_GPa": 187, "the_same_from_a_parabola_through_the_path's_first_three_points_r2SCAN_GPa": 182, "structure_r2SCAN": {"cell_ang": [[3.843, 0.0, 0.0], [-1.921, 3.328, 0.0], [0.0, 0.0, 6.337]], "atoms_ang": ["Ga 0.000 2.219 0.010", "Ga 1.921 1.109 3.179", "P 0.000 2.219 2.379", "P 1.921 1.109 5.547"]}}, "path_r2SCAN": {"columns": ["strain_percent", "stress_GPa", "energy_meV_per_atom", "volume_change_percent", "strain_along_x_percent", "strain_along_y_percent", "the_Ga–P_bond_that_stretches_most_ang", "gap_eV"], "rows": ["0.0 | 0.0 | 0.0 | 0.0 | 0.0 | 0.0 | 2.369 | 1.72", "1.0 | 1.81 | 1.2 | 0.7 | -0.2 | -0.2 | 2.383 | 1.71", "2.5 | 4.47 | 7.2 | 1.8 | -0.4 | -0.4 | 2.408 | 1.6", "5.0 | 8.42 | 27.4 | 3.7 | -0.6 | -0.6 | 2.455 | 1.44", "7.5 | 11.8 | 59.0 | 5.7 | -0.9 | -0.9 | 2.508 | 1.18", "10.0 | 14.4 | 99.8 | 7.8 | -1.0 | -1.0 | 2.569 | 0.83", "12.5 | 15.9 | 146.9 | 10.0 | -1.1 | -1.1 | 2.646 | 0.59", "15.0 | 16.4 | 197.3 | 12.5 | -1.1 | -1.1 | 2.736 | 0.48", "16.2 | 16.2 | 222.5 | 13.7 | -1.1 | -1.1 | 2.786 | 0.48", "17.5 | 15.8 | 247.2 | 15.0 | -1.1 | -1.1 | 2.84 | 0.52"]}, "tests_of_stability_r2SCAN": {"columns": ["strain_percent", "lowest_phonon", "stiffness_of_the_softest_long_wave_GPa"], "rows": ["12.5 | 2.03 THz at q = (0, 0, 0.5) | 29.1"]}, "path_PBEsol_strain_percent_and_stress_GPa": "0.0 0.0; 1.0 1.73; 2.5 4.23; 5.0 8.0; 7.5 11.2; 10.0 13.7; 12.5 15.5; 15.0 16.2; 17.5 15.9; 20.0 14.3", "path_RPBE_strain_percent_and_stress_GPa": "0.0 -0.01; 1.0 1.54; 2.5 3.69; 5.0 6.86; 7.5 9.48; 10.0 11.4; 12.5 12.4; 13.8 12.5; 15.0 12.5; 16.2 12.0; 17.5 11.4", "at_the_highest_stress_r2SCAN": {"space_group": "P6_3mc (186)", "stresses_xx_yy_zz_yz_xz_xy_GPa_tension_positive": [0.0, 0.0, 16.4, 0.0, 0.0, 0.0], "bonds_in_the_cell_with_their_lengths_unstrained_and_here_ang": ["2 Ga–P: 2.37 to 2.74", "6 Ga–P: 2.36 to 2.37"], "structure": {"cell_ang": [[3.8, 0.0, 0.0], [-1.9, 3.291, 0.0], [0.0, 0.0, 7.288]], "atoms_ang": ["Ga 0.000 2.194 0.005", "Ga 1.900 1.097 3.649", "P 0.000 2.194 2.742", "P 1.900 1.097 6.386"]}}, "gaps_there_on_HSE06's_mesh_eV": {"HSE06": 0.87, "r2SCAN": 0.48}, "run_times": ["r²SCAN relaxation of the crystal, in VASP (4 atoms): 347 s on 16 vCPUs (AMD EPYC).", "r²SCAN relaxations along the path, in VASP (4 atoms): 1,011 s on 16 vCPUs (AMD EPYC).", "r²SCAN single point at the peak, and a trial of moments, in VASP (4 atoms): 203 s on 16 vCPUs (AMD EPYC).", "HSE06 single point at the peak, in VASP (4 atoms): 182 s on 32 vCPUs (AMD EPYC).", "r²SCAN single point at the peak, in VASP (4 atoms): 31 s on 16 vCPUs (AMD EPYC).", "r²SCAN phonons and stiffness of the unstrained crystal, in VASP (32 atoms): 7,972 s on 32 vCPUs (Intel Xeon).", "r²SCAN phonons and stiffness of the strained crystal, in VASP (32 atoms): 3,488 s on 32 vCPUs (Intel Xeon).", "PBEsol relaxation of the crystal, in VASP (4 atoms): 39 s on 16 vCPUs (AMD EPYC).", "PBEsol relaxations along the path, in VASP (4 atoms): 250 s on 16 vCPUs (AMD EPYC).", "RPBE relaxation of the crystal, in VASP (4 atoms): 53 s on 16 vCPUs (AMD EPYC).", "RPBE relaxations along the path, in VASP (4 atoms): 377 s on 16 vCPUs (AMD EPYC)."]}